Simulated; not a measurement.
{"formula": "Zr4PdGa", "space_group": "P4/mcc", "property": "orbital make-up of the electronic states", "method": {"name": "r²SCAN, with Löwdin's projections of the states", "program": "our DFT code", "known_error": "In our tests on 61 crystals, our DFT code and VASP agreed within 0.05 eV on a centre and 1 point on a share nine times in ten, but another choice of orbitals often changes a share by 10 to 60% of itself, and typically moves a centre by 0.1 eV, or by 0.3 for an early metal's d and 0.7 for a metal's p."}, "notes": ["Our DFT code projects the states on free atoms' orbitals, made orthogonal by Löwdin's method, and our own script averages over energy, so counts and shares are approximate.", "A shell's centre is the mean energy of the middle 80% of its filled states, over all its element's atoms, and its marks are the means around their 10% and 90% points. Its count includes its share of the bonds, so a formally empty shell has one too.", "Energies are from the Fermi level, and states are counted down to −12 eV, or −17 for Zr 4d, Ga 4s and Ga 4p. A shell may have gaps between its marks, so its centre is a mean and needn't be a level. Weight in a distant band can pull a mark far out, and the centre too.", "Densities of states are of both spins, and are converged to about 5%, except beside narrow peaks and in dips. Those at the Fermi level are averaged over about 0.1 eV, so beside a steep edge they take in its tail.", "The rest of the states lies in shells that aren't named, such as most elements' outer s, or in no orbital, as between the atoms. Most metals' empty p shells aren't projected on, so their neighbours' counts and shares take in part of that weight."], "caution": "The crystal's structure or ground state is in some doubt; see the notes after the results.", "values": {"filled_shells": {"Zr 4d": {"electrons_per_atom": 3.0, "centre_eV": -1.3, "lower_mark_eV": -4.0, "upper_mark_eV": -0.2}, "Pd 4d": {"electrons_per_atom": 9.2, "centre_eV": -3.95, "lower_mark_eV": -4.9, "upper_mark_eV": -2.5}, "Ga 4s": {"electrons_per_atom": 1.1, "centre_eV": -6.48, "lower_mark_eV": -8.2, "upper_mark_eV": -3.0}, "Ga 4p": {"electrons_per_atom": 2.5, "centre_eV": -2.16, "lower_mark_eV": -5.6, "upper_mark_eV": -0.4}}, "states_at_the_fermi_level_per_eV_per_atom": 0.73, "mean_states_per_eV_per_atom_in_ranges_from_the_fermi_level": {"−1.5 to 0 eV": 1.16, "−0.3 to 0 eV": 1.19, "0 to 0.3 eV": 0.69, "0 to 1.5 eV": 0.82}, "shares_at_the_fermi_level_percent": {"Zr 4d": 75, "Ga 4p": 7, "Pd 4d": 3, "Ga 4s": 1, "the rest": 14}, "states_at_the_fermi_level_per_eV_per_atom_of_its_element": {"Zr 4d": 0.83, "Pd 4d": 0.14, "Ga 4s": 0.023, "Ga 4p": 0.33}}, "structure": {"cell": {"a": 6.721, "c": 5.396}, "sites": [["Zr", "8m", 0.1572, 0.3434, 0], ["Pd", "2a", 0, 0, 0.25], ["Ga", "2c", 0.5, 0.5, 0.25]], "relaxed_in": "r²SCAN", "starting_structure": "a guess, made by putting other elements into a known structure and scaling its cell"}, "ground_state": {"method": "r²SCAN", "program": "our DFT code", "energy_above_hull_meV_per_atom": 17, "magnetic_order": "antiferromagnetic", "kind_of_order_is_decided_in_this_method": false}, "notes_on_the_results": {"notes": ["Within 1.5 eV of the Fermi level the density of states, per eV and atom and averaged over about 0.1 eV, is highest (1.59) at −0.35 eV. It stays above half of that from −1.18 to −0.03 eV. Within 1.5 eV of the Fermi level it is lowest (0.52) at +0.80 eV.", "The remaining notes are on the crystal's structure and ground state.", "The magnetic order is undecided, since the lowest states are too close to rank with confidence. DFT often gives a metal weak moments that the real one lacks, so this one's may not be real."]}, "run_times": {"this_property": ["Our DFT code, r²SCAN single point with density of states (24 atoms, 112 k-points, 588-point k-mesh for the density of states, spin-polarised): 72 s on 16 vCPUs (AMD EPYC)."]}}